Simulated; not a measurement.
{"series": "The 180° wall on (21-30), an IDB* with a kink every 2½ cells, whose step moves those kinks, in AlN, a bulk crystal strained across its polar axis, by −2% in both directions, with c relaxed, as in a film, with a defect at (0.667, 0.333, 0) of the non-polar parent's cell, in a supercell of 216 sites", "what_changes": "the defect", "about": "These values are gathered from the members' own records, and the series may have further members that aren't given here. A pair of members is compared in the methods that have both. The methods disagree on it if two put it in opposite orders, each by more than any stated margin, and it's otherwise too close to tell if one is within that margin. Signs are counted likewise. A percentage is null where the mean size is within the margin. Agreement between methods doesn't show that they're right.", "quantities": [{"quantity": "the defect's binding energy to the wall, in eV", "methods_and_checks": ["Plane-wave PAW DFT at 0 K in the DFT code. The structures are r²SCAN+rVV10's, and the other methods are single points on those, scaled to their own lattices. No measured binding energy was found. In cells of 1.5 to 2.25 times the area, those of 54 cases in wurtzites changed on average by 7% of their mean size (one more took another form), three in PbTiO₃ by 27% and nine in HfO₂ by 23%."], "members": [{"member": "C in place of N, with a charge of −1", "r²SCAN+rVV10": 0.015, "r²SCAN": 0.015, "PBEsol": 0.008, "LDA": 0.01, "HSE06": 0.011}, {"member": "O in place of N, with a charge of +1", "r²SCAN+rVV10": 0.162, "r²SCAN": 0.161, "PBEsol": 0.156, "LDA": 0.158, "HSE06": 0.166}, {"member": "a vacancy of N, with a charge of +1", "r²SCAN+rVV10": 0.283, "r²SCAN": 0.274, "PBEsol": 0.253, "LDA": 0.264, "HSE06": 0.267}], "agreement": {"margin": 0.02, "all methods": {"on_each_member's_sign": {"agree": 2, "disagree": 0, "too_close_to_tell": 1}, "on_each_pair's_order": {"agree": 3, "disagree": 0}}, "r²SCAN against r²SCAN+rVV10": {"on_each_member's_sign": {"agree": 2, "disagree": 0, "too_close_to_tell": 1}, "on_each_pair's_order": {"agree": 3, "disagree": 0}, "mean_difference": -0.00333, "mean_absolute_difference_as_percent_of_the_mean_size": 2.2, "mean_absolute_difference_in_changes_between_members_as_percent_of_their_mean_size": 3.4}, "PBEsol against r²SCAN+rVV10": {"on_each_member's_sign": {"agree": 2, "disagree": 0, "too_close_to_tell": 1}, "on_each_pair's_order": {"agree": 3, "disagree": 0}, "mean_difference": -0.0143, "mean_absolute_difference_as_percent_of_the_mean_size": 9.3, "mean_absolute_difference_in_changes_between_members_as_percent_of_their_mean_size": 9.0}, "LDA against r²SCAN+rVV10": {"on_each_member's_sign": {"agree": 2, "disagree": 0, "too_close_to_tell": 1}, "on_each_pair's_order": {"agree": 3, "disagree": 0}, "mean_difference": -0.00933, "mean_absolute_difference_as_percent_of_the_mean_size": 6.1, "mean_absolute_difference_in_changes_between_members_as_percent_of_their_mean_size": 5.6}, "HSE06 against r²SCAN+rVV10": {"on_each_member's_sign": {"agree": 2, "disagree": 0, "too_close_to_tell": 1}, "on_each_pair's_order": {"agree": 3, "disagree": 0}, "mean_difference": -0.00533, "mean_absolute_difference_as_percent_of_the_mean_size": 5.2, "mean_absolute_difference_in_changes_between_members_as_percent_of_their_mean_size": 7.5}}}, {"quantity": "the barrier of the step through the defect, as the mean of its two directions, less the clean wall's, in eV", "methods_and_checks": ["Plane-wave PAW DFT at 0 K in the DFT code. The structures are r²SCAN+rVV10's, and the other methods are single points on those, scaled to their own lattices. These barriers are for a periodic cell, and none has been checked against a measurement. In AlN eight defects' effects on one changed by 100% of their mean size, on average, in a cell of twice the area."], "members": [{"member": "C in place of N, with a charge of −1", "r²SCAN+rVV10": -0.143, "r²SCAN": -0.138, "PBEsol": -0.141, "LDA": -0.146, "HSE06": -0.141}, {"member": "O in place of N, with a charge of +1", "r²SCAN+rVV10": -0.173, "r²SCAN": -0.162, "PBEsol": -0.164, "LDA": -0.166, "HSE06": -0.166}, {"member": "a vacancy of N, with a charge of +1", "r²SCAN+rVV10": -0.491, "r²SCAN": -0.471, "PBEsol": -0.478, "LDA": -0.51, "HSE06": -0.484}], "agreement": {"margin": 0.02, "all methods": {"on_each_member's_sign": {"agree": 3, "disagree": 0}, "on_each_pair's_order": {"agree": 2, "disagree": 0, "too_close_to_tell": 1}}, "r²SCAN against r²SCAN+rVV10": {"on_each_member's_sign": {"agree": 3, "disagree": 0}, "on_each_pair's_order": {"agree": 3, "disagree": 0}, "mean_difference": 0.012, "mean_absolute_difference_as_percent_of_the_mean_size": 4.5, "mean_absolute_difference_in_changes_between_members_as_percent_of_their_mean_size": 4.3}, "PBEsol against r²SCAN+rVV10": {"on_each_member's_sign": {"agree": 3, "disagree": 0}, "on_each_pair's_order": {"agree": 3, "disagree": 0}, "mean_difference": 0.008, "mean_absolute_difference_as_percent_of_the_mean_size": 3.0, "mean_absolute_difference_in_changes_between_members_as_percent_of_their_mean_size": 3.2}, "LDA against r²SCAN+rVV10": {"on_each_member's_sign": {"agree": 3, "disagree": 0}, "on_each_pair's_order": {"agree": 2, "disagree": 0, "too_close_to_tell": 1}, "mean_difference": -0.005, "mean_absolute_difference_as_percent_of_the_mean_size": 3.6, "mean_absolute_difference_in_changes_between_members_as_percent_of_their_mean_size": 7.5}, "HSE06 against r²SCAN+rVV10": {"on_each_member's_sign": {"agree": 3, "disagree": 0}, "on_each_pair's_order": {"agree": 3, "disagree": 0}, "mean_difference": 0.00533, "mean_absolute_difference_as_percent_of_the_mean_size": 2.0, "mean_absolute_difference_in_changes_between_members_as_percent_of_their_mean_size": 1.4}}}, {"quantity": "the highest climb to pass the defect, in the harder direction, less the clean wall's barrier, in eV", "methods_and_checks": ["Plane-wave PAW DFT at 0 K in the DFT code. The structures are r²SCAN+rVV10's, and the other methods are single points on those, scaled to their own lattices. These barriers are for a periodic cell, and none has been checked against a measurement. In AlN eight defects' effects on one changed by 100% of their mean size, on average, in a cell of twice the area."], "members": [{"member": "C in place of N, with a charge of −1", "r²SCAN+rVV10": 0.138, "r²SCAN": 0.143, "PBEsol": 0.126, "LDA": 0.128, "HSE06": 0.142}, {"member": "O in place of N, with a charge of +1", "r²SCAN+rVV10": 0.208, "r²SCAN": 0.207, "PBEsol": 0.2, "LDA": 0.201, "HSE06": 0.213}, {"member": "a vacancy of N, with a charge of +1", "r²SCAN+rVV10": 0.325, "r²SCAN": 0.32, "PBEsol": 0.289, "LDA": 0.3, "HSE06": 0.315}], "agreement": {"margin": 0.02, "all methods": {"on_each_member's_sign": {"agree": 3, "disagree": 0}, "on_each_pair's_order": {"agree": 3, "disagree": 0}}, "r²SCAN against r²SCAN+rVV10": {"on_each_member's_sign": {"agree": 3, "disagree": 0}, "on_each_pair's_order": {"agree": 3, "disagree": 0}, "mean_difference": -0.000333, "mean_absolute_difference_as_percent_of_the_mean_size": 1.6, "mean_absolute_difference_in_changes_between_members_as_percent_of_their_mean_size": 5.3}, "PBEsol against r²SCAN+rVV10": {"on_each_member's_sign": {"agree": 3, "disagree": 0}, "on_each_pair's_order": {"agree": 3, "disagree": 0}, "mean_difference": -0.0187, "mean_absolute_difference_as_percent_of_the_mean_size": 8.3, "mean_absolute_difference_in_changes_between_members_as_percent_of_their_mean_size": 15.0}, "LDA against r²SCAN+rVV10": {"on_each_member's_sign": {"agree": 3, "disagree": 0}, "on_each_pair's_order": {"agree": 3, "disagree": 0}, "mean_difference": -0.014, "mean_absolute_difference_as_percent_of_the_mean_size": 6.3, "mean_absolute_difference_in_changes_between_members_as_percent_of_their_mean_size": 9.6}, "HSE06 against r²SCAN+rVV10": {"on_each_member's_sign": {"agree": 3, "disagree": 0}, "on_each_pair's_order": {"agree": 3, "disagree": 0}, "mean_difference": -0.000333, "mean_absolute_difference_as_percent_of_the_mean_size": 2.8, "mean_absolute_difference_in_changes_between_members_as_percent_of_their_mean_size": 8.0}}}]}